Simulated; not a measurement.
{"subject": "Diffusion of In along the coincidence interface of Cu(111) with N-terminated WC-type TaN(0001)", "series": ["Solutes and the host's own atoms diffusing along the coincidence interface of Cu(111) with N-terminated WC-type TaN(0001), in which the moving element changes", "Diffusion of In along interfaces of Cu (fcc), in which the liner or cap changes"], "method": "Plane-wave PAW r²SCAN, at a cutoff of 510 eV, with no spin–orbit coupling, zero-point energy, tunnelling or entropy. The periodic cell has 147 sites and one defect, 8.8 Å from its images. Its size is fixed, as are the atoms at its second interface, 14.0 Å away through the Cu and 9.9 Å on the other side. The perfect crystal's cell has 108 sites, and meshes that are about as dense. A learned potential proposed the defect's forms and the hops between them, some of several atoms at once, from 4.5 Å into the Cu, where heights are negative, to 1.0 Å beyond the interface. The guest wasn't tried on the sites of the TaN or inside that, where it may lie lower. An optimiser of ours then relaxed on r²SCAN's forces the forms that might be lowest, and the forms and saddles of the lowest routes, aiming at 0.03 eV/Å, on 6 k-points and with a Gaussian smearing of 0.25 eV. Those runs had no spin. Hops in which atoms pass from site to site in a ring round the cell were left out. Each relaxed hop was traced from end to end, in steps that move no atom by more than about 1 Å, so a short one may have no points but its ends and its top. No frequencies were calculated. Each energy is a single point on 35 k-points, with a search for lower electronic states, extrapolated from a smearing of 0.15 eV. There the program solves a few k-points and interpolates to the rest, and the search's trials take a coarser mesh. The other methods are such single points on r²SCAN's deciding structures, on 35 k-points, scaled to their own volume of Cu: PBEsol (480 eV, lengths × 0.9964) and RPBE (480 eV, lengths × 1.0269). Lengths, charges and moments are r²SCAN's. A route is a chain of hops that carries In on without end, at least partly along the named direction, and its migration barrier is its highest point over that defect's lowest form. A guest and its vacancy or extra atom travel together, within about half the cell's width, so routes on which they part are left out. Each activation energy counts from the lowest state in its own cell, so where the interface binds the mover it can have a higher one than the crystal and still carry more. An activation energy adds the cost of forming that defect from the lowest state of In in the same cell, with the host's atoms taken from or given to the perfect crystal.", "known_errors": "In random cases without a gap, a second search, twice as hard and on another potential, changed the easiest direction's value by 0.03 eV on average (2% of the mean value), and by over 0.1 eV in 4 of 32, and the other direction's by 0.02 eV on average (1% of the mean value), and by over 0.1 eV in 3 of 32. In tests, mostly of metals' grain boundaries, a new search in a cell of about twice the area changed the easiest direction's value by 0.15 eV on average (8% of the mean value), and by over 0.1 eV in 7 of 12, and the other direction's by 0.13 eV on average (6% of the mean value), and by over 0.1 eV in 3 of 11. One ordered boundary or interface at 0 K isn't a real one, which is more disordered and has many routes.", "lab_check": "This sort missed its lab check, of activation energies along wires' interfaces. Differences between liners or caps were off by 0.39 eV, or 128% of their measured size. Real liners and caps are often amorphous, and ours are crystals.", "clean_interface": {"method": "r²SCAN", "surface_cells_of_wire_and_partner": [4, 3], "angle_between_their_shortest_lattice_vectors_deg": 30.0, "wire_strain_percent": 0, "partner_principal_strains_percent": [-0.6, -0.6], "wire_thickness_A": 14.0, "partner_thickness_A": 9.9, "wire_atoms_in_a_full_layer": 12, "wire_atoms_added_at_the_interface": 0, "wires_outer_layers": [{"atoms": 12, "spacing_from_the_partners_first_layer_A": 1.65}], "pairs_across_the_interface": {"Cu-N": {"shortest_A": 1.88, "within_2.44_A": {"pairs_per_nm2": 31.6, "mean_A": 2.1}}, "Cu-Ta": {"shortest_A": 2.92, "within_3.62_A": {"pairs_per_nm2": 40.6, "mean_A": 3.34}}}, "work_of_parting_one_layer_within_the_wire_J_m2": 3.32, "found_by": "learned potentials' searches over translations and the number of the wire's atoms, with the lowest forms relaxed in r²SCAN. The orientation and termination were chosen, and the interface was kept sharp."}, "in_the_perfect_crystal": [{"defect": "In on a site", "searched": {"PET-MAD": {"starts": 5, "forms": 1}, "r²SCAN": {"forms": 1}}, "forms": [{"form": "A", "In": {"neighbours_A": {"Cu": [2.61, 2.61, 2.61, 2.61, 2.62, 2.62, 2.62, 2.62, 2.62, 2.62, 2.62, 2.62]}, "next_atom_beyond_those_A": 3.58, "Voronoi_volume_A3": 12.7, "from_the_nearest_Cu_site_A": 0.0, "Bader_charge_e": 0.41}, "over_the_lowest_form_eV": {"r²SCAN": 0.0}}], "lowest_form_over_the_lowest_state_of_In_here_eV": {"r²SCAN": 0.0, "PBEsol": 0.0, "RPBE": 0.0}}, {"defect": "In in place of Cu, with one Cu vacancy", "searched": {"PET-MAD": {"starts": 20, "forms": 5, "paths": 9}, "r²SCAN": {"forms": 2, "paths": 2, "further_tops_looked_at": 1}}, "forms": [{"form": "A", "In": {"neighbours_A": {"Cu": [2.56, 2.56, 2.56, 2.56, 2.61, 2.61, 2.69, 2.69, 2.69, 2.69, 2.76]}, "next_atom_beyond_those_A": 3.38, "Voronoi_volume_A3": 14.1, "from_the_nearest_Cu_site_A": 0.22, "Bader_charge_e": 0.43}, "emptiest_Cu_site_before_it_was_emptied": {"neighbours_A": {"Cu": [2.53, 2.53, 2.53, 2.53, 2.53, 2.53, 2.53, 2.53, 2.53, 2.53, 2.53, 2.53]}, "next_atom_beyond_those_A": 3.58, "Voronoi_volume_A3": 11.4}, "nearest_atom_to_that_site_now_A": 2.31, "In_to_that_A": 2.31, "over_the_lowest_form_eV": {"r²SCAN": 0.0}}, {"form": "B", "In": {"neighbours_A": {"Cu": [2.61, 2.61, 2.61, 2.61, 2.61, 2.62, 2.62, 2.62, 2.62, 2.62, 2.62, 2.62]}, "next_atom_beyond_those_A": 3.56, "Voronoi_volume_A3": 12.7, "from_the_nearest_Cu_site_A": 0.02, "Bader_charge_e": 0.42}, "emptiest_Cu_site_before_it_was_emptied": {"neighbours_A": {"Cu": [2.53, 2.53, 2.53, 2.53, 2.53, 2.53, 2.53, 2.53, 2.53, 2.53, 2.53, 2.53]}, "next_atom_beyond_those_A": 3.58, "Voronoi_volume_A3": 11.4}, "nearest_atom_to_that_site_now_A": 2.43, "In_to_that_A": 4.36, "over_the_lowest_form_eV": {"r²SCAN": 0.29}}], "lowest_form_over_the_lowest_state_of_In_here_eV": {"r²SCAN": 0.86, "PBEsol": 0.96, "RPBE": 0.76}, "main_hops": [{"hop": 1, "between_forms": ["A", "A"], "atoms_that_move_A": [["In", 2.09]], "In_at_the_top": {"neighbours_A": {"Cu": [2.46, 2.46, 2.46, 2.46, 2.79, 2.79, 2.79, 2.79]}, "next_atom_beyond_those_A": 3.32, "Voronoi_volume_A3": 15.6, "Bader_charge_e": 0.5}, "top_over_its_two_ends_eV": {"r²SCAN": [0.43, 0.43]}, "top_over_the_lowest_form_eV": {"r²SCAN": 0.43}}, {"hop": 2, "between_forms": ["A", "B"], "atoms_that_move_A": [["Cu", 2.42]], "Cu_at_the_top": {"neighbours_A": {"Cu": [2.34, 2.34, 2.34, 2.35]}, "next_atom_beyond_those_A": 2.74, "Voronoi_volume_A3": 14.5, "Bader_charge_e": 0.07}, "top_over_its_two_ends_eV": {"r²SCAN": [0.83, 0.54]}, "top_over_the_lowest_form_eV": {"r²SCAN": 0.83}}], "lowest_route_in_any_direction": {"hops_in_a_repeat": 7, "repeat_A": 2.53, "highest_hop": 2, "migration_barrier_eV": {"r²SCAN": 0.83, "PBEsol": 0.84, "RPBE": 0.71}}}, {"defect": "In as an interstitial, or on a site beside an interstitial Cu atom", "not_calculated": "The learned potential put this defect's forms, and any routes that it found, over 1 eV above another's."}], "at_the_interface": [{"defect": "In on a site", "searched": {"PET-MAD": {"starts": 20, "forms": 4}, "r²SCAN": {"forms": 3}}, "forms": [{"form": "A", "In": {"height_A": -2.84, "neighbours_A": {"Cu": [2.59, 2.59, 2.59, 2.62, 2.62, 2.62, 2.62, 2.62, 2.62, 2.65, 2.65, 2.65]}, "next_atom_beyond_those_A": 3.45, "Voronoi_volume_A3": 12.7, "from_the_nearest_Cu_site_A": 0.01, "Bader_charge_e": 0.43}, "over_the_lowest_form_eV": {"r²SCAN": 0.0}}, {"form": "B", "In": {"height_A": -2.91, "neighbours_A": {"Cu": [2.53, 2.58, 2.58, 2.59, 2.6, 2.61, 2.62, 2.62, 2.63, 2.63, 2.64, 2.67]}, "next_atom_beyond_those_A": 3.53, "Voronoi_volume_A3": 12.5, "from_the_nearest_Cu_site_A": 0.02, "Bader_charge_e": 0.43}, "over_the_lowest_form_eV": {"r²SCAN": 0.07}}], "lowest_form_over_the_lowest_state_of_In_here_eV": {"r²SCAN": 0.0, "PBEsol": 0.0, "RPBE": 0.04}}, {"defect": "In in place of Cu, with one Cu vacancy", "searched": {"PET-MAD": {"starts": 96, "forms": 64, "paths": 92}, "r²SCAN": {"forms": 9, "paths": 11, "further_tops_looked_at": 2}}, "forms": [{"form": "A", "In": {"height_A": -2.69, "neighbours_A": {"Cu": [2.55, 2.56, 2.56, 2.57, 2.59, 2.62, 2.66, 2.67, 2.71, 2.71, 2.77]}, "next_atom_beyond_those_A": 3.24, "Voronoi_volume_A3": 13.9, "from_the_nearest_Cu_site_A": 0.2, "Bader_charge_e": 0.45}, "emptiest_Cu_site_before_it_was_emptied": {"height_A": -0.77, "neighbours_A": {"N": [2.13, 2.14]}, "next_atom_beyond_those_A": 2.48, "Voronoi_volume_A3": 10.9}, "nearest_atom_to_that_site_now_A": 2.16, "In_to_that_A": 2.33, "over_the_lowest_form_eV": {"r²SCAN": 0.0}}, {"form": "B", "In": {"height_A": -0.86, "neighbours_A": {"N": [2.19, 2.31], "Cu": [2.5, 2.54, 2.55, 2.58, 2.72, 2.74, 2.77, 2.78]}, "next_atom_beyond_those_A": 2.87, "Voronoi_volume_A3": 13.1, "from_the_nearest_Cu_site_A": 0.22, "Bader_charge_e": 0.95}, "emptiest_Cu_site_before_it_was_emptied": {"height_A": -0.77, "neighbours_A": {"N": [2.13, 2.14]}, "next_atom_beyond_those_A": 2.48, "Voronoi_volume_A3": 10.9}, "nearest_atom_to_that_site_now_A": 2.17, "In_to_that_A": 2.34, "over_the_lowest_form_eV": {"r²SCAN": 0.12}}, {"form": "C", "In": {"height_A": -0.87, "neighbours_A": {"N": [2.15, 2.34], "Cu": [2.54, 2.55, 2.56, 2.59, 2.67, 2.68, 2.69, 2.76]}, "next_atom_beyond_those_A": 2.98, "Voronoi_volume_A3": 12.9, "from_the_nearest_Cu_site_A": 0.25, "Bader_charge_e": 0.95}, "emptiest_Cu_site_before_it_was_emptied": {"height_A": -0.77, "neighbours_A": {"N": [2.13, 2.14]}, "next_atom_beyond_those_A": 2.48, "Voronoi_volume_A3": 10.9}, "nearest_atom_to_that_site_now_A": 2.17, "In_to_that_A": 2.31, "over_the_lowest_form_eV": {"r²SCAN": 0.14}}], "lowest_form_over_the_lowest_state_of_In_here_eV": {"r²SCAN": 0.07, "PBEsol": 0.17, "RPBE": 0.0}, "main_hops": [{"hop": 1, "between_forms": ["B", "C"], "atoms_that_move_A": [["In", 2.12]], "In_at_the_top": {"height_A": -0.98, "neighbours_A": {"N": [2.05, 2.82], "Cu": [2.41, 2.42, 2.54, 2.68, 2.7]}, "next_atom_beyond_those_A": 3.17, "Voronoi_volume_A3": 14.6, "Bader_charge_e": 0.91}, "top_over_its_two_ends_eV": {"r²SCAN": [0.45, 0.42]}, "top_over_the_lowest_form_eV": {"r²SCAN": 0.56}}, {"hop": 2, "between_forms": ["one that isn't listed", "one that isn't listed"], "atoms_that_move_A": [["Cu", 2.39]], "Cu_at_the_top": {"height_A": -0.89, "neighbours_A": {"N": [1.92]}, "next_atom_beyond_those_A": 2.31, "Voronoi_volume_A3": 13.4, "Bader_charge_e": 0.32}, "top_over_the_lowest_form_eV": {"r²SCAN": 0.69}}, {"hop": 3, "between_forms": ["B", "C"], "atoms_that_move_A": [["Cu", 2.59]], "Cu_at_the_top": {"height_A": -0.82, "neighbours_A": {"N": [1.95], "Cu": [2.24]}, "next_atom_beyond_those_A": 2.47, "Voronoi_volume_A3": 13.5, "Bader_charge_e": 0.33}, "top_over_its_two_ends_eV": {"r²SCAN": [0.63, 0.61]}, "top_over_the_lowest_form_eV": {"r²SCAN": 0.75}}], "lowest_route_along_[-101]": {"hops_in_a_repeat": 16, "repeat_A": {"[-101]": 2.53, "[1-21]": 4.38}, "highest_hop": 3, "migration_barrier_eV": {"r²SCAN": 0.75, "PBEsol": 0.82, "RPBE": 0.6}}, "lowest_route_along_[1-21]": {"hops_in_a_repeat": 16, "repeat_A": {"[-101]": 2.53, "[1-21]": 4.38}, "highest_hop": 3, "migration_barrier_eV": {"r²SCAN": 0.75, "PBEsol": 0.82, "RPBE": 0.6}}}, {"defect": "In as an interstitial, or on a site beside an interstitial Cu atom", "not_calculated": "The learned potential put this defect's forms, and any routes that it found, over 1 eV above another's."}], "result": {"in the perfect crystal": {"carried_in_r²SCAN_by": "In in place of Cu, with one Cu vacancy", "activation_energy_eV": {"r²SCAN": 1.69, "PBEsol": 1.8, "RPBE": 1.47}}, "along [-101]": {"carried_in_r²SCAN_by": "In in place of Cu, with one Cu vacancy", "activation_energy_eV": {"r²SCAN": 0.82, "PBEsol": 0.99, "RPBE": 0.6}}, "along [1-21]": {"carried_in_r²SCAN_by": "In in place of Cu, with one Cu vacancy", "activation_energy_eV": {"r²SCAN": 0.82, "PBEsol": 0.99, "RPBE": 0.6}}, "segregation_energy_eV_negative_if_bound": {"r²SCAN": 0.01, "PBEsol": -0.01, "RPBE": -0.1}, "easiest_top_over_the_lowest_state_in_the_perfect_crystal_eV": {"r²SCAN": 0.83, "PBEsol": 0.98, "RPBE": 0.5}, "easiest_direction_less_the_perfect_crystal_eV": {"r²SCAN": -0.87, "PBEsol": -0.81, "RPBE": -0.87}, "agreement": "The methods agree on the sign. In r²SCAN, PBEsol and RPBE the activation energy is lower along the interface. They span 0.06 eV, or 7% of the largest.", "with_the_segregation_energy_counted": {"about": "That difference plus the segregation energy is the change in the activation energy of the flux of In, while it's dilute and in equilibrium with the perfect crystal. A strongly bound one soon fills its sites, and then gains less.", "easiest_direction_less_the_perfect_crystal_eV": {"r²SCAN": -0.86, "PBEsol": -0.82, "RPBE": -0.97}, "agreement": "The methods agree on the sign. In r²SCAN, PBEsol and RPBE that flux has a lower activation energy along the interface. They span 0.15 eV, or 15% of the largest."}, "log10_rates": {"about": "The common logarithm of (kT/h) exp(−E/kT), per second, with that activation energy as E. The prefactor is assumed, and entropies and correlation are left out, so it may be off by a few powers of ten.", "at_100_C": {"easiest direction": {"r²SCAN": 1.8, "PBEsol": -0.5, "RPBE": 4.8, "spread": 5.3}, "perfect crystal": {"r²SCAN": -9.9, "PBEsol": -11.4, "RPBE": -7.0, "spread": 4.4}}, "at_400_C": {"easiest direction": {"r²SCAN": 7.0, "PBEsol": 5.7, "RPBE": 8.7, "spread": 3.0}, "perfect crystal": {"r²SCAN": 0.5, "PBEsol": -0.3, "RPBE": 2.1, "spread": 2.4}}}}, "structures": {"of": "In in place of Cu, with one Cu vacancy, at the interface, relaxed in r²SCAN", "cell_A": [[7.5849, 4.3791, 0.0], [-7.5849, 4.3791, 0.0], [0.0, 0.0, 23.9352]], "interface_at_z_A": 11.97, "symbols": "Ta Ta Ta N N N Ta Ta Ta N N N Ta Ta Ta N N N Cu Cu Cu Cu Cu Cu Cu Cu Cu Cu Cu Cu N N N Ta Ta Ta N N N Ta Ta Ta N N N N N N Ta Ta Ta N N N Ta Ta Ta N N N N N N Ta Ta Ta N N N Ta Ta Ta N N N Cu Cu Cu Cu Cu Cu Cu Cu Cu Cu Cu Cu Cu Cu Cu Cu Cu Cu Cu Cu Cu Cu Cu Cu Cu Cu Cu Cu Cu Cu Cu Cu Cu Cu Cu Cu Cu Cu Cu Cu Cu Cu Cu Cu Cu Cu Cu Cu Cu Cu Cu Cu Cu Cu Cu Cu Cu Cu Cu Cu Cu Cu Cu Cu Cu Cu Cu Cu Cu Cu In", "lowest_form_A": [[-1.68, 2.92, 19.83], [3.37, 0.01, 19.83], [0.84, 1.46, 19.83], [1.68, 2.92, 20.98], [1.68, 0.0, 21.09], [-0.84, 1.46, 21.1], [-4.21, 7.3, 19.83], [0.84, 4.39, 19.83], [-1.69, 5.84, 19.83], [-0.84, 7.3, 20.98], [-0.84, 4.38, 21.09], [-3.37, 5.84, 21.1], [0.85, 7.3, 19.83], [5.9, 4.39, 19.83], [3.37, 5.84, 19.83], [4.21, 7.3, 20.98], [4.21, 4.38, 21.09], [1.68, 5.84, 21.1], [1.68, 2.92, 22.86], [2.97, 0.68, 22.65], [0.45, 0.78, 22.65], [-0.9, 2.92, 22.65], [-0.84, 7.3, 22.86], [0.45, 5.06, 22.65], [-2.08, 5.16, 22.65], [-3.43, 7.3, 22.65], [4.21, 7.3, 22.86], [5.5, 5.06, 22.65], [2.98, 5.16, 22.65], [1.63, 7.3, 22.65], [1.68, 2.92, 12.86], [1.71, -0.0, 12.76], [-0.88, 1.49, 12.79], [-1.69, 2.93, 14.04], [3.37, 0.01, 14.02], [0.83, 1.45, 13.97], [1.68, 2.93, 15.5], [1.68, 0.01, 15.5], [-0.84, 1.46, 15.51], [3.37, 2.92, 16.92], [3.37, 0.0, 16.93], [0.84, 1.46, 16.92], [1.68, 2.92, 18.34], [1.68, 0.0, 18.34], [-0.84, 1.46, 18.34], [-0.85, 7.31, 12.86], [-0.85, 4.39, 12.77], [-3.37, 5.84, 12.77], [-4.22, 7.31, 14.02], [0.84, 4.39, 14.02], [-1.69, 5.85, 14.02], [-0.84, 7.31, 15.51], [-0.84, 4.39, 15.51], [-3.37, 5.85, 15.51], [0.84, 7.3, 16.92], [0.84, 4.38, 16.92], [-1.69, 5.85, 16.93], [-0.84, 7.3, 18.34], [-0.84, 4.38, 18.34], [-3.37, 5.84, 18.34], [4.21, 7.3, 12.88], [4.2, 4.38, 12.77], [1.68, 5.84, 12.76], [0.84, 7.31, 14.0], [5.9, 4.39, 14.02], [3.36, 5.84, 14.02], [4.21, 7.3, 15.52], [4.21, 4.38, 15.51], [1.68, 5.85, 15.5], [5.9, 7.3, 16.93], [5.9, 4.38, 16.93], [3.37, 5.84, 16.93], [4.21, 7.3, 18.34], [4.21, 4.38, 18.34], [1.68, 5.84, 18.34], [2.96, 2.16, 0.84], [4.23, 0.01, 0.84], [1.69, -0.01, 0.77], [0.4, 2.19, 0.84], [-0.83, 1.45, 2.9], [-2.09, 3.64, 2.88], [0.43, 3.64, 2.87], [1.69, 1.44, 2.87], [0.44, 0.71, 4.93], [-0.83, 2.9, 4.94], [1.71, 2.9, 4.93], [2.97, 0.71, 4.94], [1.71, -0.03, 6.98], [0.46, 2.17, 6.98], [3.0, 2.18, 7.0], [4.22, -0.02, 7.02], [0.44, 3.68, 9.06], [1.82, 1.41, 9.02], [-2.1, 3.68, 9.09], [1.61, 2.82, 10.99], [2.89, 0.66, 11.22], [-0.92, 2.92, 11.33], [0.43, 6.54, 0.83], [1.7, 4.39, 0.84], [-0.84, 4.37, 0.77], [-2.13, 6.57, 0.84], [-3.36, 5.83, 2.9], [-4.62, 8.02, 2.88], [-2.1, 8.02, 2.88], [-0.84, 5.82, 2.88], [-2.1, 5.08, 4.95], [-3.35, 7.28, 4.94], [-0.83, 7.27, 4.93], [0.44, 5.08, 4.94], [-0.83, 4.35, 7.0], [-2.09, 6.53, 7.02], [0.45, 6.51, 6.99], [1.71, 4.36, 7.01], [-2.15, 7.95, 9.08], [-0.82, 5.8, 9.07], [-3.35, 5.8, 9.15], [-4.63, 8.02, 9.09], [-0.84, 7.31, 10.99], [0.45, 5.06, 11.2], [-2.1, 5.16, 11.22], [-3.48, 7.26, 11.21], [5.49, 6.54, 0.83], [6.76, 4.39, 0.84], [4.22, 4.37, 0.77], [2.93, 6.57, 0.84], [1.7, 5.82, 2.9], [0.44, 8.01, 2.87], [2.96, 8.02, 2.88], [4.22, 5.82, 2.88], [2.97, 5.09, 4.95], [1.7, 7.28, 4.94], [4.22, 7.28, 4.94], [5.49, 5.09, 4.94], [4.24, 4.36, 7.0], [2.96, 6.54, 7.02], [5.49, 6.55, 7.0], [6.76, 4.33, 6.98], [2.95, 7.99, 9.07], [4.2, 5.79, 9.08], [1.71, 5.81, 9.14], [0.49, 7.92, 9.02], [4.2, 7.29, 11.0], [5.49, 5.03, 11.32], [2.95, 5.14, 11.21], [1.6, 7.33, 11.22], [-0.74, 1.38, 9.28]], "top_of_the_easiest_route_A": [[-1.68, 2.92, 19.83], [3.37, 0.01, 19.83], [0.84, 1.46, 19.83], [1.68, 2.92, 20.98], [1.68, 0.0, 21.09], [-0.84, 1.46, 21.1], [-4.21, 7.3, 19.83], [0.84, 4.39, 19.83], [-1.69, 5.84, 19.83], [-0.84, 7.3, 20.98], [-0.84, 4.38, 21.09], [-3.37, 5.84, 21.1], [0.85, 7.3, 19.83], [5.9, 4.39, 19.83], [3.37, 5.84, 19.83], [4.21, 7.3, 20.98], [4.21, 4.38, 21.09], [1.68, 5.84, 21.1], [1.68, 2.92, 22.86], [2.97, 0.68, 22.65], [0.45, 0.78, 22.65], [-0.9, 2.92, 22.65], [-0.84, 7.3, 22.86], [0.45, 5.06, 22.65], [-2.08, 5.16, 22.65], [-3.43, 7.3, 22.65], [4.21, 7.3, 22.86], [5.5, 5.06, 22.65], [2.98, 5.16, 22.65], [1.63, 7.3, 22.65], [1.72, 2.92, 12.85], [1.69, 0.02, 12.79], [-0.84, 1.47, 12.77], [-1.68, 2.94, 14.01], [3.38, 0.01, 14.06], [0.83, 1.47, 14.03], [1.68, 2.93, 15.51], [1.68, 0.01, 15.51], [-0.84, 1.47, 15.51], [3.37, 2.93, 16.92], [3.37, 0.01, 16.93], [0.84, 1.47, 16.93], [1.69, 2.93, 18.34], [1.68, 0.01, 18.35], [-0.84, 1.47, 18.34], [-0.86, 7.31, 12.84], [-0.81, 4.37, 12.78], [-3.38, 5.86, 12.81], [-4.2, 7.32, 14.01], [0.85, 4.39, 14.02], [-1.68, 5.83, 14.0], [-0.84, 7.31, 15.5], [-0.84, 4.39, 15.51], [-3.37, 5.85, 15.51], [0.84, 7.31, 16.92], [0.84, 4.39, 16.93], [-1.69, 5.85, 16.92], [-0.84, 7.3, 18.34], [-0.84, 4.38, 18.34], [-3.37, 5.85, 18.35], [4.21, 7.35, 12.85], [4.22, 4.42, 12.78], [1.68, 5.85, 12.78], [0.84, 7.32, 14.02], [5.9, 4.4, 14.02], [3.37, 5.86, 14.01], [4.22, 7.31, 15.52], [4.21, 4.4, 15.51], [1.68, 5.85, 15.51], [5.9, 7.31, 16.92], [5.9, 4.39, 16.92], [3.37, 5.85, 16.93], [4.21, 7.3, 18.34], [4.21, 4.38, 18.34], [1.68, 5.84, 18.34], [2.95, 2.15, 0.83], [4.23, 0.0, 0.83], [1.68, -0.02, 0.76], [0.39, 2.18, 0.83], [-0.85, 1.43, 2.9], [-2.1, 3.62, 2.87], [0.41, 3.62, 2.88], [1.68, 1.42, 2.86], [0.42, 0.68, 4.93], [-0.86, 2.88, 4.95], [1.67, 2.87, 4.92], [2.95, 0.68, 4.9], [1.7, -0.06, 6.95], [0.39, 2.13, 6.99], [2.94, 2.13, 6.94], [4.21, -0.08, 6.94], [0.35, 3.59, 9.07], [1.65, 1.43, 8.98], [-0.88, 1.4, 9.16], [-2.12, 3.6, 9.06], [1.64, 2.93, 10.97], [0.41, 0.85, 11.22], [-0.96, 2.94, 11.22], [0.43, 6.53, 0.83], [1.7, 4.38, 0.84], [-0.85, 4.36, 0.77], [-2.13, 6.56, 0.83], [-3.37, 5.81, 2.88], [-4.63, 7.99, 2.87], [-2.11, 8.0, 2.88], [-0.84, 5.8, 2.88], [-2.1, 5.06, 4.93], [-3.36, 7.25, 4.92], [-0.83, 7.26, 4.94], [0.42, 5.06, 4.95], [-0.86, 4.34, 7.01], [-2.08, 6.52, 6.98], [0.44, 6.5, 7.02], [1.68, 4.3, 7.01], [-2.1, 7.92, 9.1], [-0.85, 5.78, 9.13], [-3.35, 5.77, 8.91], [-4.61, 7.94, 9.04], [-0.52, 7.4, 10.98], [0.34, 5.02, 11.23], [-2.5, 6.38, 11.15], [5.48, 6.53, 0.83], [6.76, 4.38, 0.84], [4.21, 4.36, 0.77], [2.92, 6.56, 0.83], [1.68, 5.8, 2.9], [0.43, 8.0, 2.87], [2.94, 8.0, 2.86], [4.21, 5.79, 2.87], [2.95, 5.04, 4.94], [1.69, 7.24, 4.93], [4.21, 7.24, 4.92], [5.48, 5.06, 4.95], [4.23, 4.29, 6.99], [2.94, 6.46, 6.98], [5.47, 6.5, 7.02], [6.75, 4.33, 7.02], [2.96, 7.86, 8.97], [4.23, 5.69, 9.05], [1.68, 5.69, 9.13], [0.5, 8.0, 9.0], [4.24, 7.08, 10.98], [5.5, 4.89, 11.23], [3.06, 4.89, 11.19], [1.78, 7.04, 11.16], [3.03, 0.62, 11.08]]}, "run_times": ["search for forms and paths on the learned potential PET-MAD, 13 runs (107 to 147 atoms): 2 to 5,518 s each on 8 vCPUs (AMD EPYC, Intel Xeon).", "search for forms and paths on the learned potential PET-MAD, 2 runs (146 to 148 atoms): 942 to 6,231 s each on 16 vCPUs (AMD EPYC).", "force constants on the learned potential PET-MAD, from which DFT's optimiser starts, 9 runs (146 to 147 atoms): 57 to 196 s each on 8 vCPUs (AMD EPYC).", "r²SCAN relaxations of forms, paths and saddles in the DFT code, 10 runs (146 to 147 atoms): 16 to 107 s each on one H100.", "r²SCAN single point, with a search for lower electronic states, in the DFT code, 14 runs (107 to 147 atoms): 36 to 75 s each on one H100.", "PBEsol stresses of the perfect crystal, for its lattice, in the DFT code (1 atoms): 4 s on 16 vCPUs (AMD EPYC).", "PBEsol single point, with a search for lower electronic states, in the DFT code, 8 runs (107 to 147 atoms): 22 to 46 s each on one H100.", "RPBE stresses of the perfect crystal, for its lattice, in the DFT code (1 atoms): 5 s on 16 vCPUs (AMD EPYC).", "RPBE single point, with a search for lower electronic states, in the DFT code, 8 runs (107 to 147 atoms): 24 to 42 s each on one H100.", "r²SCAN single point, with a search for lower electronic states, in the DFT code (147 atoms): 881 s on 16 vCPUs (AMD EPYC).", "PBEsol single point, with a search for lower electronic states, in the DFT code (147 atoms): 477 s on 16 vCPUs (AMD EPYC).", "RPBE single point, with a search for lower electronic states, in the DFT code (147 atoms): 590 s on 16 vCPUs (AMD EPYC).", "r²SCAN relaxations of forms, paths and saddles in the DFT code, 5 runs (107 to 108 atoms): 177 to 550 s each on 8 vCPUs (AMD EPYC, AMD EPYC 9755, Intel Xeon)."]}